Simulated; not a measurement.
{"film": "amorphous In–Al–Zn oxide (In:Al:Zn = 3:1:2)", "defect": "an oxygen vacancy", "series": "Oxygen vacancies in amorphous In–Al–Zn oxide (In:Al:Zn = 3:1:2), from site to site", "method": "Plane-wave PAW DFT in our DFT code, at the one k-point (¼, ¼, ¼) and at the film's own fixed lattice. r²SCAN found the structures, with the middle of a smooth cutoff at 330 eV in the searches and then at 540 eV. HSE06, DD-PBE0 and HISS are single points at those structures, at 510 eV. DD-PBE0 has 1/ε∞ = 0.274 of exact exchange, by the film's calculated ε∞, and HISS is a double range-separated hybrid. An even number of electrons was relaxed without spin, and then tested for a lower magnetic state in r²SCAN, but in the hybrids only at saddles with a narrow gap. \"HSE06, relaxed\" is no single point, but has each structure converged again in HSE06. At each charge DFT relaxed starting structures about the site, and for a full shell that stayed there a learned potential proposed more. The lowest form at the site was taken, which needn't be the lowest in the cell. Where hops were searched, it then settled, step by step, into any lower minimum that it reaches with its electrons kept, either over less than 0.2 eV or, if that minimum is no hop away, by a way no higher than its lowest hop. Values are for the settled form unless they say otherwise. A vacancy lies at that O site of the perfect film which is left over when all O are matched to those by the least movement, so it can move while trapped electrons stay on some of the same metals. An ionised one often settles at another site, and its main level then includes that move. Annealing, which wasn't done, would let an ionised one find lower sites and the glass close up further about it, and so raise its levels. Where no other start held two electrons, some moved metals or an O by 1 to 3 Å to make room for them, and how fast such a form arises is unknown. A hop moves an O or H by over 1.5 Å to another site, or changes what an H is bonded to. It keeps any trapped electrons at every minimum and saddle on its way, and in r²SCAN has a barrier back of at least 0.15 eV. Its barrier is r²SCAN's highest saddle over the start, with no zero-point energy or correction for images. Where it has several, those within 0.1 eV of that one were tested too, and some lower ones, as where its prefactor is large. Its rate adds the waiting time over any of them that lengthens the wait by a quarter or more in some method. An untested one may still be the slowest. A rate is along that one way, and counts no time in any minimum but the start. A hop's end may fall further. A single hop may be undone, so these aren't the activation energies of diffusion. Climbing-image nudged elastic bands (NEBs) ran towards the likeliest neighbouring minima. A saddle was sought at each hump, and any that converged was relaxed down both sides, until saddles, or NEBs with no hump, joined the two ends, or a few rounds had run. The lowest hops found are given, with each sort of end in turn. Rates are from harmonic transition-state theory with quantum modes and no thermal expansion, times Skodje and Truhlar's tunnelling factor for a parabolic barrier. A prefactor is one saddle's rate divided by exp(−barrier/kT), so it includes the zero-point energy, which the barrier leaves out. Every method's rate has r²SCAN's prefactor, in which any other mode within 15 cm⁻¹ of zero counts as 15. The modes are the whole cell's, at the lower cutoff. Structures and charges are r²SCAN's. A metal counts as bonded to O and to H within 2.65 and 2.45 Å for In, 2.35 and 2.2 Å for Al and 2.5 and 2.25 Å for Zn. A bond to O is broken or made if it passes that by 0.15 Å on both sides. Coordinates are in Å from the O, the vacant site, the H or the middle of two H.", "film's_making": "The film is modelled by 6 cubic and periodic cells of 154 atoms, with no surface and no hydrogen of their own. They're fully oxidised (In at +3, Al at +3, Zn at +2), so no cation dopes them, and they have no carriers. A learned potential cooled each from a melt, at 30 K/ps from 1,900 to 700 K, at no pressure. Its cations began mixed at random, and cells so small can't show whether they would separate. r²SCAN relaxed the cells to zero pressure, though a cube keeps a shear stress, mostly of 1 to 2 GPa, and aged them: it put a vacancy (neutral, and +2) or a proton at each O, or a hydride beside each metal atom, relaxed, undid that and relaxed again, and kept forms that were over 0.04 eV lower with no O–O or metal–metal bond. A wider search can still find lower ones. A sputtered or ALD film isn't made so, and its structure may differ.", "known_errors": "A random sample of defects was repeated, across some tens of amorphous oxides of In or Sn with various other cations. At the same structures, 55 r²SCAN barriers differed in VASP by 0.04 eV (root mean square; 5% of their mean). Against the RPA at the same structures, 227 barriers differed by 14% of their mean in r²SCAN, 8% in HSE06, 7% in DD-PBE0 and 18% in HISS (root mean squares). On average r²SCAN's were 7% lower, and HISS's 7% higher. The following tests are of the same methods in amorphous In–Ga–Zn oxides, and not in this film. At 34 sites r²SCAN's search was repeated with twice the effort and another seed. Of their 50 lowest barriers, 37 stayed within 0.05 eV. The rest moved by a median of 24%, and three several-fold, mostly as the defect began in another form. At the full cutoff and with opposite finite differences, 12 hops' r²SCAN prefactors moved by 0.08 of a decade (root mean square; 20%), but the harmonic approximation itself wasn't tested. Converged again in cells eight times as large, in r²SCAN at the lower cutoff, 61 barriers moved by 0.10 eV (root mean square; 12% of their mean), and most where the defect rearranges the film widely. Nine more had saddles whose filled level lay over r²SCAN's conduction edge or within 0.3 eV of it, and at least four of those ionised. Even with their electrons kept at the defect, the nine fell by 25% on average (17% in HSE06 at those structures), and two by over 75%. ", "lab_check": "Nothing that this method gives for defects in this film has been checked against measurements. Against six measured amorphous oxides with Sn or Mg, HSE06's gaps were on average 31% too narrow, and HISS's and DD-PBE0's 12 and 15% off (root mean squares). What follows is of the same method in oxides of In, Ga and Zn alone. We found no measured barrier or rate that is known to be this defect's, so these values are unchecked. Models of films' anneals and transistors' drift that were built on like calculations have missed their tests against measurements.", "cell": {"atoms": "In33 Al11 Zn22 O88", "side_Å": 12.61, "film's_density_g/cm³": 5.88}, "site": "cell 5, site 66 (Al2Zn), an O that was chosen at random, apart from its cell's others", "charges": [{"charge": "+2", "start": {"vacant_O_site_in_the_perfect_film,_which_isn't_the_chosen_one": {"its_metals_(and_how_many_O_each_has)": "Zn at 1.97 Å (4 O), Zn at 2.02 Å (5 O), In at 2.12 Å (6 O), In at 2.25 Å (6 O)", "Bader_charge_e": -1.28, "electron's_potential_energy_over_the_mean_at_O_eV": 0.02}}, "search": "24 relaxations at neighbouring places, 42 NEBs and 47 saddles", "hops": [{"hop": "the vacancy moves", "saddles_on_the_way": 2, "film's_change": {"furthest_move": "O by 2.16 Å", "move_over_0.5_Å": "3 O, 1 Al and 2 In", "bonds_broken": "1 Al–O and 2 Zn–O", "bonds_made": "3 In–O and 1 Al–O"}, "saddle": {"its_unstable_mode_moves_most": "O", "moving_O's_metals": "Zn at 1.87 Å (4 O), Zn at 1.94 Å (4 O), In at 2.46 Å (6 O)", "atoms_within_3.5_Å_of_the_moving_O_xyz": "O 0.00 0.00 0.00; Zn -0.85 -0.85 1.43; Zn -0.74 0.67 -1.66; In 1.01 -2.21 -0.36; Zn 0.23 2.15 1.47; O 1.77 -1.06 -1.84; O 0.90 1.74 -2.14; O 0.26 -2.42 1.61; Al 2.20 0.63 -1.90; O -1.39 0.17 2.96; O -1.12 -0.59 -3.20; O -2.11 2.01 -1.85; O -1.53 2.87 1.27", "imaginary_wavenumber_cm⁻¹": 146}, "end": {"metals_about_the_emptied_site": "AlZn2"}, "end_over_the_start_eV": {"r²SCAN": -0.45, "HSE06": -0.4, "DD-PBE0": -0.41, "HISS": -0.42}, "barrier_eV": {"r²SCAN": 0.6, "HSE06": 0.77, "DD-PBE0": 0.8, "HISS": 0.97, "HSE06, relaxed": 0.78}, "barrier's_range_across_methods": {"eV": 0.38, "percent_of_their_mean": 48}, "repeats": [{"method": "Exact exchange with RPA correlation in our DFT code, on r²SCAN's orbitals, with a screening cutoff of 200 eV and at the same k-point and structures. The program warns of so coarse a mesh, but in one InGaZnO₄ cell a 2×2×2 one moved a level and two barriers by under 0.01 eV (about 1% of a barrier).", "barrier_eV": 0.75}], "zero-point_change_eV": -0.06, "other_saddles_that_slow_it": [{"over_r²SCAN's_highest_eV": {"r²SCAN": -0.09, "HSE06": -0.15, "DD-PBE0": -0.15, "HISS": -0.16}, "imaginary_wavenumber_cm⁻¹": 192, "zero-point_change_eV": -0.07, "prefactor_THz": {"100 °C": 88.0, "250 °C": 65.0, "400 °C": 58.0}}], "rates": {"100 °C": {"prefactor_THz": 92.0, "log10_of_the_rate_per_second": {"r²SCAN": 5.9, "HSE06": 3.5, "DD-PBE0": 3.1, "HISS": 0.8, "HSE06, relaxed": 3.4}, "range_in_decades": 5.1}, "250 °C": {"prefactor_THz": 73.0, "log10_of_the_rate_per_second": {"r²SCAN": 8.1, "HSE06": 6.4, "DD-PBE0": 6.1, "HISS": 4.5, "HSE06, relaxed": 6.3}, "range_in_decades": 3.6}, "400 °C": {"prefactor_THz": 66.0, "log10_of_the_rate_per_second": {"r²SCAN": 9.3, "HSE06": 8.0, "DD-PBE0": 7.8, "HISS": 6.5, "HSE06, relaxed": 7.9}, "range_in_decades": 2.8}}, "notes": ["At the end, relaxing in HSE06 led to another structure, with a move of 0.6 Å, so that has no value.", "Its rates count the other saddle given too, while the barrier and the prefactor beside them are those of r²SCAN's highest alone. A height over it is from single points at both saddles, as the search left them, with spin tested only at a narrow gap. Relaxed HSE06 takes HSE06's."]}, {"hop": "the vacancy moves", "saddles_on_the_way": 4, "at_the_highest": "a rearrangement on the way", "film's_change": {"furthest_move": "O by 2.54 Å", "move_over_0.5_Å": "10 O, 1 Al, 3 Zn and 3 In", "bonds_broken": "5 In–O, 1 Al–O and 3 Zn–O", "bonds_made": "6 In–O, 1 Al–O and 2 Zn–O"}, "saddle": {"its_unstable_mode_moves_most": "O", "moving_O's_metals": "Al at 1.72 Å (4 O), In at 2.01 Å (5 O)", "atoms_within_3.5_Å_of_the_moving_O_xyz": "O 0.00 0.00 0.00; Al 1.30 -0.58 -0.96; In -1.93 0.42 -0.39; Al 1.56 1.56 0.98; O 2.49 0.50 -0.18; O 1.22 0.46 2.33; Zn -0.57 -0.25 2.65; O -2.16 0.36 1.78; O 1.16 -0.22 -2.70; O 1.72 -2.30 -1.02; O 1.24 2.85 -0.19; O -1.95 2.55 0.03; Zn 0.18 -3.34 -0.45; O -1.96 1.04 -2.55", "imaginary_wavenumber_cm⁻¹": 100}, "end": {"metals_about_the_emptied_site": "InAlZn"}, "end_over_the_start_eV": {"r²SCAN": -0.48, "HSE06": -0.76, "DD-PBE0": -0.82, "HISS": -1.19, "HSE06, relaxed": -0.78}, "barrier_eV": {"r²SCAN": 0.93, "HSE06": 0.75, "DD-PBE0": 0.71, "HISS": 0.49, "HSE06, relaxed": 0.75}, "barrier's_range_across_methods": {"eV": 0.44, "percent_of_their_mean": 61}, "zero-point_change_eV": 0.07, "other_saddles_that_slow_it": [{"over_r²SCAN's_highest_eV": {"r²SCAN": -0.03, "HSE06": -0.05, "DD-PBE0": -0.06, "HISS": -0.11}, "imaginary_wavenumber_cm⁻¹": 94, "zero-point_change_eV": 0.1, "prefactor_THz": {"100 °C": 0.031, "250 °C": 0.051, "400 °C": 0.064}}, {"over_r²SCAN's_highest_eV": {"r²SCAN": -0.15, "HSE06": 0.03, "DD-PBE0": 0.07, "HISS": 0.3}, "imaginary_wavenumber_cm⁻¹": 146, "zero-point_change_eV": -0.01, "prefactor_THz": {"100 °C": 2.9, "250 °C": 3.0, "400 °C": 3.0}}], "rates": {"100 °C": {"prefactor_THz": 0.16, "log10_of_the_rate_per_second": {"r²SCAN": -1.9, "HSE06": 0.8, "DD-PBE0": 1.2, "HISS": 1.8, "HSE06, relaxed": 0.7}, "range_in_decades": 3.7}, "250 °C": {"prefactor_THz": 0.24, "log10_of_the_rate_per_second": {"r²SCAN": 1.9, "HSE06": 3.8, "DD-PBE0": 4.1, "HISS": 4.9, "HSE06, relaxed": 3.7}, "range_in_decades": 3.0}, "400 °C": {"prefactor_THz": 0.29, "log10_of_the_rate_per_second": {"r²SCAN": 3.9, "HSE06": 5.4, "DD-PBE0": 5.7, "HISS": 6.5, "HSE06, relaxed": 5.3}, "range_in_decades": 2.6}}, "notes": ["Its rates count the other saddles given too, while the barrier and the prefactor beside them are those of r²SCAN's highest alone. A height over it is from single points at both saddles, as the search left them, with spin tested only at a narrow gap. Relaxed HSE06 takes HSE06's."]}, {"hop": "the vacancy moves", "saddles_on_the_way": 1, "film's_change": {"furthest_move": "O by 3.34 Å", "move_over_0.5_Å": "5 O and 5 In", "bonds_broken": "5 In–O and 2 Al–O", "bonds_made": "4 In–O and 2 Zn–O"}, "saddle": {"its_unstable_mode_moves_most": "O", "moving_O's_metals": "Zn at 2.01 Å (4 O), In at 2.04 Å (5 O), In at 2.29 Å (6 O)", "atoms_within_3.5_Å_of_the_moving_O_xyz": "O 0.00 0.00 0.00; Zn 1.50 0.29 -1.30; In -0.83 -1.86 -0.10; In -0.26 2.24 0.40; O 0.93 2.12 -1.31; Al -2.27 0.58 -1.56; O -1.81 -1.17 -1.86; O 0.02 -2.11 1.96; O -2.05 2.11 -0.74; Zn 1.99 -1.28 1.96; O 1.49 -1.12 -2.68; O 1.30 2.43 1.85; O -1.57 0.22 3.04; O 3.24 -0.06 1.15; Al -0.30 -1.00 3.30", "imaginary_wavenumber_cm⁻¹": 94}, "end": {"metals_about_the_emptied_site": "In3Al"}, "end_over_the_start_eV": {"r²SCAN": -0.19, "HSE06": -0.34, "DD-PBE0": -0.38, "HISS": -0.54, "HSE06, relaxed": -0.34}, "barrier_eV": {"r²SCAN": 1.05, "HSE06": 1.0, "DD-PBE0": 1.0, "HISS": 0.99, "HSE06, relaxed": 0.98}, "barrier's_range_across_methods": {"eV": 0.07, "percent_of_their_mean": 7}, "zero-point_change_eV": 0.03, "rates": {"100 °C": {"prefactor_THz": 0.6, "log10_of_the_rate_per_second": {"r²SCAN": -2.4, "HSE06": -1.7, "DD-PBE0": -1.7, "HISS": -1.6, "HSE06, relaxed": -1.4}, "range_in_decades": 1.0}, "250 °C": {"prefactor_THz": 0.72, "log10_of_the_rate_per_second": {"r²SCAN": 1.7, "HSE06": 2.2, "DD-PBE0": 2.2, "HISS": 2.3, "HSE06, relaxed": 2.4}, "range_in_decades": 0.7}, "400 °C": {"prefactor_THz": 0.78, "log10_of_the_rate_per_second": {"r²SCAN": 4.0, "HSE06": 4.4, "DD-PBE0": 4.4, "HISS": 4.5, "HSE06, relaxed": 4.6}, "range_in_decades": 0.6}}}], "notes": ["The search also has a saddle that r²SCAN converged from a structure to which HSE06 had carried a higher one."]}, {"charge": "0", "start": {"vacant_O_site_in_the_perfect_film": {"its_metals_(and_how_many_O_each_has)": "Al at 1.74 Å (4 O), Al at 1.75 Å (4 O), Zn at 1.98 Å (4 O)", "Bader_charge_e": -1.63, "electron's_potential_energy_over_the_mean_at_O_eV": -0.72}, "trapped_electrons": {"of_the_highest_filled_level": "Al with 3 O has 8%, Al with 3 O has 8%, Zn with 3 O has 7%", "closest_of_those_metals": "Al–Al at 2.71 Å, against 2.97 in the perfect film"}}, "search": "14 relaxations at neighbouring places, 14 NEBs and 19 saddles", "ionising": "It can give electrons to the conduction band. In r²SCAN the lowest such way found has its top 0.27 eV over the start. That is only an upper bound, and has no rate, since the band lies well over its true edge at this k-point. That way is lower than any hop that was found at this charge, so in r²SCAN it would probably ionise first.", "hops": [{"hop": "the vacancy moves", "saddles_on_the_way": 1, "film's_change": {"furthest_move": "O by 1.60 Å", "move_over_0.5_Å": "3 O, 1 Zn and 1 In", "bonds_broken": "1 In–O and 1 Zn–O", "bonds_made": "1 In–O, 1 Al–O and 1 Zn–O"}, "saddle": {"its_unstable_mode_moves_most": "O", "moving_O's_metals": "Al at 1.73 Å (3 O), Zn at 1.93 Å (5 O), Zn at 2.41 Å (4 O)", "atoms_within_3.5_Å_of_the_moving_O_xyz": "O 0.00 0.00 0.00; Al 1.04 -1.32 -0.41; Zn -0.75 1.56 -0.84; Al 2.05 1.13 -0.41; Zn -2.14 -0.15 1.09; O -0.66 2.41 1.14; O 0.24 -2.22 -1.74; O 1.03 2.47 -1.00; O 1.38 -2.34 0.94; O 2.31 1.39 1.31; In 0.67 1.77 2.67; O -2.95 -1.54 0.03; In -1.70 -2.72 -1.02; O -1.74 -0.93 2.80; O -0.50 1.05 -3.23", "imaginary_wavenumber_cm⁻¹": 211}, "end": {"trapped_electrons": {"of_the_highest_filled_level": "Zn with 3 O has 27% (and gains 1.03 e), Al with 3 O has 15% (and gains 0.17 e)", "closest_of_those_metals": "Zn–Al at 2.51 Å, against 3.17 in the perfect film"}, "metals_about_the_emptied_site": "InAlZn2"}, "end_over_the_start_eV": {"r²SCAN": -0.66, "HSE06": -0.68, "DD-PBE0": -0.68, "HISS": -0.73, "HSE06, relaxed": -0.67}, "barrier_eV": {"r²SCAN": 0.37, "HSE06": 0.32, "DD-PBE0": 0.31, "HISS": 0.24, "HSE06, relaxed": 0.33}, "barrier's_range_across_methods": {"eV": 0.13, "percent_of_their_mean": 41}, "repeats": [{"method": "Exact exchange with RPA correlation in our DFT code, on r²SCAN's orbitals, with a screening cutoff of 200 eV and at the same k-point and structures. The program warns of so coarse a mesh, but in one InGaZnO₄ cell a 2×2×2 one moved a level and two barriers by under 0.01 eV (about 1% of a barrier).", "barrier_eV": 0.37}], "zero-point_change_eV": 0.01, "rates": {"100 °C": {"prefactor_THz": 25.0, "log10_of_the_rate_per_second": {"r²SCAN": 8.4, "HSE06": 9.1, "DD-PBE0": 9.2, "HISS": 10.1, "HSE06, relaxed": 8.9}, "range_in_decades": 1.7}, "250 °C": {"prefactor_THz": 29.0, "log10_of_the_rate_per_second": {"r²SCAN": 9.9, "HSE06": 10.4, "DD-PBE0": 10.5, "HISS": 11.1, "HSE06, relaxed": 10.3}, "range_in_decades": 1.2}, "400 °C": {"prefactor_THz": 31.0, "log10_of_the_rate_per_second": {"r²SCAN": 10.7, "HSE06": 11.1, "DD-PBE0": 11.2, "HISS": 11.7, "HSE06, relaxed": 11.0}, "range_in_decades": 1.0}}}], "notes": ["The search went on past any minimum in which its electrons stayed on the same two metals, or in the same lone pair of a Sn, Sb or Ge, and counted that as its own site."]}], "note_on_the_runs": "A run of rough relaxations has up to four, with the time of all and the steps of the longest.", "run_times": ["rough r²SCAN relaxations of a search, in our DFT code, 12 runs (153 atoms): 124 to 1,695 s each on 4 vCPUs (AMD EPYC, Intel Xeon).", "rough r²SCAN bands, with their saddles and descents, in our DFT code, 56 runs (153 atoms): 224 to 5,777 s each on 4 vCPUs (AMD EPYC, Intel Xeon).", "r²SCAN saddle search and single point, in our DFT code, 6 runs (153 atoms): 183 to 632 s each on 8 vCPUs (AMD EPYC, AMD EPYC 9755, Intel Xeon).", "HSE06 saddle search and single point, in our DFT code, 5 runs (153 atoms): 27 to 61 s each on one H100.", "a rough r²SCAN saddle and its descents, in our DFT code (153 atoms): 294 s on 4 vCPUs (AMD EPYC).", "single points in HSE06, DD-PBE0, HISS, with the search for lower states, in our DFT code, 8 runs (153 atoms): 35 to 60 s each on one H100.", "r²SCAN relaxation and single point, in our DFT code, 4 runs (153 atoms): 154 to 266 s each on 8 vCPUs (AMD EPYC, Intel Xeon).", "HSE06 relaxation and single point, in our DFT code, 4 runs (153 atoms): 23 to 28 s each on one H100.", "the whole cell's rough r²SCAN force constants, by finite differences, in our DFT code, 10 runs (153 atoms): 133 to 177 s each on one H100.", "single point with r²SCAN, then the RPA, in our DFT code, 4 runs (153 atoms): 76 to 82 s each on one H100.", "single points in r²SCAN, HSE06, DD-PBE0, HISS, with the search for lower states, in our DFT code, 6 runs (153 atoms): 37 to 51 s each on one H100."]}